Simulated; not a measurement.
{"formula": "YRh2Pt", "space_group": "R-3m", "property": "orbital make-up of the electronic states", "method": {"name": "r²SCAN, with Löwdin's projections of the states", "program": "our DFT code", "known_error": "In our tests on 61 crystals, our DFT code and VASP agreed within 0.05 eV on a centre and 1 point on a share nine times in ten, but another choice of orbitals often changes a share by 10 to 60% of itself, and typically moves a centre by 0.1 eV, or by 0.3 for an early metal's d and 0.7 for a metal's p."}, "notes": ["Our DFT code projects the states on free atoms' orbitals, made orthogonal by Löwdin's method, and our own script averages over energy, so counts and shares are approximate.", "A shell's centre is the mean energy of the middle 80% of its filled states, over all its element's atoms, and its marks are the means around their 10% and 90% points. Its count includes its share of the bonds, so a formally empty shell has one too.", "Energies are from the Fermi level, and states are counted down to −12 eV, or −17 for Y 4d. A shell may have gaps between its marks, so its centre is a mean and needn't be a level. Weight in a distant band can pull a mark far out, and the centre too.", "Densities of states are of both spins, and are converged to about 5%, except beside narrow peaks and in dips. Those at the Fermi level are averaged over about 0.1 eV, so beside a steep edge they take in its tail.", "The rest of the states lies in shells that aren't named, such as most elements' outer s, or in no orbital, as between the atoms. Most metals' empty p shells aren't projected on, so their neighbours' counts and shares take in part of that weight.", "The d shell of Y is wide enough to take in part of the neighbours' states, so its weight in the filled states and at the Fermi level can be too high.", "These states are calculated without spin–orbit coupling, which would split Pt 5d."], "values": {"filled_shells": {"Y 4d": {"electrons_per_atom": 2.0, "centre_eV": -2.67, "lower_mark_eV": -5.1, "upper_mark_eV": -0.7}, "Rh 4d": {"electrons_per_atom": 8.3, "centre_eV": -2.6, "lower_mark_eV": -4.9, "upper_mark_eV": -0.6}, "Pt 5d": {"electrons_per_atom": 8.9, "centre_eV": -3.53, "lower_mark_eV": -5.3, "upper_mark_eV": -1.1}}, "states_at_the_fermi_level_per_eV_per_atom": 0.45, "mean_states_per_eV_per_atom_in_ranges_from_the_fermi_level": {"−1.5 to 0 eV": 1.21, "−0.3 to 0 eV": 0.64, "0 to 0.3 eV": 0.5, "0 to 1.5 eV": 0.6}, "shares_at_the_fermi_level_percent": {"Rh 4d": 65, "Pt 5d": 15, "Y 4d": 10, "the rest": 10}, "states_at_the_fermi_level_per_eV_per_atom_of_its_element": {"Y 4d": 0.17, "Rh 4d": 0.59, "Pt 5d": 0.28}}, "structure": {"cell": {"a": 5.252, "c": 26.299}, "sites": [["Y", "3a", 0, 0, 0], ["Y", "6c", 0, 0, 0.1384], ["Rh", "18h", 0.1653, 0.8347, 0.2499], ["Pt", "3b", 0, 0, 0.5], ["Pt", "6c", 0, 0, 0.3331]], "relaxed_in": "r²SCAN", "starting_structure": "a guess, made by putting other elements into another crystal's structure, and relaxing or resizing it with learned potentials"}, "ground_state": {"method": "r²SCAN", "program": "our DFT code", "energy_above_hull_meV_per_atom": 0, "magnetic_order": "none"}, "notes_on_the_results": {"notes": ["Within 1.5 eV of the Fermi level the density of states, per eV and atom and averaged over about 0.1 eV, is highest (1.69) at −1.45 eV. Within 1.5 eV of the Fermi level it is lowest (0.39) at +1.15 eV."]}, "run_times": {"this_property": ["Our DFT code, r²SCAN single point with density of states (12 atoms, 8×8×8 k-mesh, 15×15×15 k-mesh for the density of states): 34 s on 16 vCPUs (AMD EPYC)."]}}